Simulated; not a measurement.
{"material": "F-43m ZnSe(110) on I-42d AgAlS₂(101)", "family": "junctions of semiconductors and insulators", "design": {"substrate": "AgAlS2", "film": "ZnSe", "fit": 1}, "method": "One abrupt interface between two stoichiometric slabs in vacuum, at 0 K, with the film strained to the substrate. Indices are on the axes of each space group's standard setting. Each crystal was relaxed beforehand in r²SCAN+rVV10 in VASP. The learned potential PET-MAD ranked its faces and endings, and with D3 chose the arrangement, and but for magnetic metals and some other magnets set the film's thinning and inner displacements and each slab's far face, which DFT holds as they are. r²SCAN+rVV10 in our DFT code (PAW, 480 eV, dipole correction) relaxed up to 6 Å on each side of the interface, and the same atoms of each slab alone, for up to three pairs of endings. The values are those of the pair with the highest work of separation less the cost of its two cuts, which is the potential's less what the bare slabs gain in DFT. Band edges are those of the unstrained bulk crystals in HSE06, plus any spin–orbit shift from r²SCAN in VASP, lined up by the atoms' potentials in each slab's middle, and followed to the interface along any field there.", "check_against_measurements": {"summary": "The valence offsets were compared with published measurements on 103 pairs, whatever face was measured, and the conduction offsets on 40, many of them derived from measured gaps. They were 0.91 and 0.93 eV off (root mean square). Half of the valence offsets were within 0.38 eV, but 19 missed by over 1 eV, and the worst by 3.9 eV. Sorted afterwards, those with a face that is said to be made neutral by a partly filled plane, or with a warning of a field, did no better than predicting no change, and those with a gap of over 6 eV were about 1.2 eV off. The work and the dipole are unchecked. About a fifth of the library was added after this comparison: most of its magnets, ordered alloys and semimetals, every crystal of over 24 atoms, and those with Pr, Nd or a noble gas.", "properties": {"valence offset": {"bar": "missed, with a mean error in a change of 0.92 eV, against a bar of 0.35 and 1.76 for predicting no change", "least_change_taken_as_resolved": "0.95 eV"}, "conduction offset": {"bar": "missed, with a mean error in a change of 0.70 eV, against a bar of 0.35 and 1.42 for predicting no change", "least_change_taken_as_resolved": "0.95 eV"}}}, "known_limit": "Our DFT code often warns that a k-mesh, which is shifted off Γ, lacks the crystal's symmetry. For 107 bulk crystals with that warning, the HSE06 gaps were within 0.1 eV of VASP's. Its effect on the slabs is untested.", "warnings": ["Nothing tests how far the two crystals would react in time, or whether this interface could be grown. Other faces, endings or oxygen contents can give very different values."], "caution": "Some of these results are doubtful; see the notes after them.", "substrate": {"formula": "AgAlS2", "space_group": "I-42d", "lattice_lengths_A": [5.707, 5.707, 10.278], "face": "(101)", "cells_in_the_ending": 1, "outer_planes_before_relaxing": "S, Al at 0.4 Å, S at 1.0 Å, Al at 1.7 Å", "on_the_relaxed_bare_face": "each element's outermost atom lies at a depth of 0.0 Å for S, 1.0 Å for Al and 2.8 Å for Ag", "hse06_gap_eV": 3.19, "r2scan_rvv10_gap_without_spin_orbit_coupling_eV": 2.51, "spin_orbit_coupling_included": true, "bare_ionisation_energy_eV": 6.98, "bare_electron_affinity_eV": 3.78}, "film": {"formula": "ZnSe", "space_group": "F-43m", "lattice_lengths_A": [5.645, 5.645, 5.645], "face": "(110)", "cells_in_the_ending": 1, "outer_planes_before_relaxing": "ZnSe, ZnSe at 2.0 Å", "on_the_relaxed_bare_face": "each element's outermost atom lies at a depth of 0.0 Å for Se and 0.6 Å for Zn", "note": "The lattice lengths are the unstrained crystal's, and the bare levels the strained film's.", "hse06_gap_eV": 2.34, "r2scan_rvv10_gap_without_spin_orbit_coupling_eV": 1.87, "spin_orbit_coupling_included": true, "bare_ionisation_energy_eV": 6.16, "bare_electron_affinity_eV": 3.82}, "fit": "3 cells of ZnSe(110) on 2 of AgAlS₂(101), with [001] along [010], in 67.1 Å² and 124 atoms; the film is strained by +1.1% and −1.8% in the plane and +0.0% along its normal", "values": {"valence_offset_eV": 0.4, "conduction_offset_eV": -0.45, "work_of_separation_J_per_m2": 0.41, "shortest_distance_across_A": 2.27, "interface_dipole_eV": -0.42, "alignment": "straddling (type I), with the lower conduction edge in ZnSe and the higher valence edge in ZnSe"}, "standard_errors": {"valence_offset_eV": 0.08, "conduction_offset_eV": 0.08, "interface_dipole_eV": 0.25, "shortest_distance_across_A": 0.06}, "definitions": {"valence_offset_eV": "The film's valence edge less the substrate's.", "conduction_offset_eV": "The film's conduction edge less the substrate's.", "work_of_separation_J_per_m2": "The energy to part the interface into two relaxed slabs, with the film still strained.", "shortest_distance_across_A": "The shortest distance between an atom of the substrate and one of the film.", "interface_dipole_eV": "How far joining raises the film's levels against the substrate's, from where a common vacuum level puts them.", "standard_errors": "Rough allowances for tied endings, a field in a slab, charge in r²SCAN's bands or a semimetal's gap on the k-mesh. They aren't statistical, and leave out the method's own error."}, "search": ["the learned potential PET-MAD, with D3's dispersion, relaxed 32 placings of 2 pairs of endings, and has a work of separation of 0.42 J/m² for this one", "AgAlS₂ ends, before relaxing and in one cell of its face, in S, Al at 0.4 Å, S at 1.0 Å, Al at 1.7 Å", "ZnSe ends, before relaxing and in one cell of its face, in ZnSe, ZnSe at 2.0 Å"], "other_endings": ["in the same DFT with AgAlS₂ ending in Ag, S at 0.6 Å, Ag at 1.2 Å, S at 2.1 Å, which ranks 0.00 J/m² behind: valence offset +0.56 eV, conduction offset −0.29 eV, dipole +0.09 eV and work of separation 0.41 J/m², with a bare ionisation energy of 6.64 eV for AgAlS₂ and Zn–S nearest across (its joined cell's furthest atom, of Ag, moved 1.09 Å)", "another pair of endings ties with the first, in this ranking or in the potential's alone, so its values could have come first"], "bonding": "shortest distance across 2.27 Å (Zn–S, the film's atom first); contacts within 1.17 times their covalent radii and 0.7 Å of both atoms' shortest: Zn–S 4.5 per nm² at 2.27–2.41 Å, Se–Al 3.0 per nm² at 2.43–2.53 Å", "structure": {"cell_A": [[5.708, 0.0, 0.0], [0.0, 11.756, 0.0], [0.0, 0.0, 51.84]], "symbols": "Ag S Ag S Al S Al S Ag S Ag S Al S Al S Ag S Ag S Al S Al S Ag S Ag S Al S Al S Ag S Ag S Al S Al S Ag S Ag S Al S Al S Ag S Ag S Al S Al S Ag S Ag S Al S Al S Zn Se Zn Se Zn Se Zn Se Zn Se Zn Se Zn Se Zn Se Zn Se Zn Se Zn Se Zn Se Zn Se Zn Se Zn Se Zn Se Zn Se Zn Se Zn Se Zn Se Zn Se Zn Se Zn Se Zn Se Zn Se Zn Se Zn Se Zn Se Zn Se Zn Se", "substrate_atoms": 64, "positions_from_the_learned_potential_A": [[0.2, 1.15, 7.18], [2.0, 2.58, 6.7], [0.3, 3.89, 7.96], [4.16, 0.29, 8.51], [2.78, 2.11, 8.72], [4.01, 3.88, 9.45], [2.86, 5.72, 10.1], [1.43, 1.53, 10.48], [5.69, 3.45, 11.32], [1.68, 5.26, 11.95], [2.85, 1.2, 12.58], [4.28, 3.14, 13.42], [2.85, 4.83, 13.83], [1.18, 0.77, 14.45], [0.0, 2.58, 15.07], [1.43, 4.28, 15.48], [2.85, 0.34, 16.32], [4.53, 2.15, 16.94], [2.85, 3.97, 17.57], [1.43, 0.03, 18.41], [0.0, 1.72, 18.82], [1.18, 3.54, 19.44], [0.0, 5.35, 20.06], [4.3, 1.13, 20.51], [2.72, 2.95, 21.38], [4.24, 4.95, 21.69], [5.4, 0.41, 22.75], [0.92, 2.62, 23.19], [5.35, 4.45, 23.54], [3.54, 0.69, 24.85], [2.18, 2.53, 25.01], [3.64, 4.26, 25.05], [3.05, 7.03, 7.18], [4.86, 8.45, 6.7], [3.15, 9.77, 7.96], [1.3, 6.16, 8.51], [5.63, 7.99, 8.72], [1.15, 9.76, 9.45], [0.0, 11.6, 10.1], [4.29, 7.41, 10.48], [2.83, 9.33, 11.32], [4.53, 11.14, 11.95], [5.71, 7.08, 12.58], [1.43, 9.01, 13.42], [0.0, 10.71, 13.83], [4.03, 6.64, 14.45], [2.85, 8.46, 15.07], [4.28, 10.15, 15.48], [0.0, 6.21, 16.32], [1.68, 8.03, 16.94], [5.71, 9.85, 17.57], [4.28, 5.91, 18.41], [2.85, 7.6, 18.82], [4.03, 9.42, 19.44], [2.85, 11.23, 20.06], [1.47, 7.03, 20.48], [0.17, 9.06, 21.14], [1.88, 10.81, 22.09], [3.21, 7.16, 22.62], [4.9, 8.97, 23.48], [3.12, 10.33, 23.95], [1.15, 6.03, 23.9], [0.53, 7.81, 25.0], [2.41, 8.92, 25.52], [1.95, 2.85, 44.49], [3.1, 4.81, 45.14], [4.38, 0.9, 43.07], [0.12, 2.85, 42.96], [1.55, 2.85, 40.97], [3.0, 0.89, 41.01], [4.39, 0.89, 39.0], [0.13, 2.85, 39.0], [1.54, 2.85, 37.01], [2.98, 0.89, 37.0], [4.39, 0.89, 35.01], [0.13, 2.85, 35.01], [1.54, 2.85, 33.01], [2.98, 0.89, 33.01], [4.38, 0.89, 31.01], [0.14, 2.85, 30.98], [1.67, 2.81, 29.08], [3.05, 0.86, 28.96], [4.57, 0.85, 27.0], [0.54, 2.75, 26.92], [1.95, 6.77, 44.49], [3.1, 8.73, 45.14], [4.38, 4.81, 43.07], [0.12, 6.77, 42.96], [1.55, 6.77, 40.97], [3.0, 4.81, 41.01], [4.39, 4.81, 39.0], [0.13, 6.76, 39.0], [1.54, 6.76, 37.01], [2.98, 4.81, 37.0], [4.39, 4.81, 35.01], [0.13, 6.76, 35.01], [1.54, 6.76, 33.01], [2.98, 4.81, 33.01], [4.38, 4.81, 31.01], [0.13, 6.74, 31.01], [1.53, 6.77, 28.99], [3.04, 4.81, 28.96], [4.63, 4.69, 27.06], [5.55, 6.94, 27.15], [1.95, 10.69, 44.49], [3.1, 0.9, 45.14], [4.38, 8.73, 43.07], [0.12, 10.69, 42.96], [1.55, 10.69, 40.97], [3.0, 8.73, 41.01], [4.39, 8.72, 39.0], [0.13, 10.68, 39.0], [1.54, 10.68, 37.01], [2.98, 8.72, 37.0], [4.39, 8.72, 35.01], [0.13, 10.68, 35.01], [1.54, 10.68, 33.01], [2.98, 8.72, 33.01], [4.43, 8.73, 31.07], [0.11, 10.71, 31.06], [1.4, 10.73, 28.99], [2.82, 8.77, 29.25], [4.08, 8.96, 27.27], [0.07, 10.62, 26.99]], "relaxed_positions_A": [[0.2, 1.15, 7.18], [2.0, 2.58, 6.7], [0.3, 3.89, 7.96], [4.16, 0.29, 8.51], [2.78, 2.11, 8.72], [4.01, 3.88, 9.45], [2.86, 5.72, 10.1], [1.43, 1.53, 10.48], [5.69, 3.45, 11.32], [1.68, 5.26, 11.95], [2.85, 1.2, 12.58], [4.28, 3.14, 13.42], [2.85, 4.83, 13.83], [1.18, 0.77, 14.45], [0.0, 2.58, 15.07], [1.43, 4.28, 15.48], [2.85, 0.34, 16.32], [4.53, 2.15, 16.94], [2.85, 3.97, 17.57], [1.43, 0.03, 18.41], [0.0, 1.72, 18.82], [1.18, 3.54, 19.44], [0.0, 5.35, 20.06], [4.3, 1.14, 20.51], [2.71, 2.95, 21.4], [4.23, 4.95, 21.7], [5.41, 0.39, 22.73], [0.92, 2.6, 23.19], [5.36, 4.45, 23.55], [3.54, 0.69, 24.85], [2.18, 2.52, 25.01], [3.64, 4.26, 25.05], [3.05, 7.03, 7.18], [4.86, 8.45, 6.7], [3.15, 9.77, 7.96], [1.3, 6.16, 8.51], [5.63, 7.99, 8.72], [1.15, 9.76, 9.45], [0.0, 11.6, 10.1], [4.29, 7.41, 10.48], [2.83, 9.33, 11.32], [4.53, 11.14, 11.95], [5.71, 7.08, 12.58], [1.43, 9.01, 13.42], [0.0, 10.71, 13.83], [4.03, 6.64, 14.45], [2.85, 8.46, 15.07], [4.28, 10.15, 15.48], [0.0, 6.21, 16.32], [1.68, 8.03, 16.94], [5.71, 9.85, 17.57], [4.28, 5.91, 18.41], [2.85, 7.6, 18.82], [4.03, 9.42, 19.44], [2.85, 11.23, 20.06], [1.48, 7.02, 20.49], [0.14, 9.03, 21.14], [1.89, 10.79, 22.09], [3.26, 7.17, 22.59], [4.9, 8.98, 23.49], [3.11, 10.33, 23.96], [1.16, 6.03, 23.89], [0.53, 7.8, 24.99], [2.4, 8.93, 25.54], [1.95, 2.86, 44.5], [3.1, 4.82, 45.15], [4.38, 0.9, 43.09], [0.12, 2.86, 42.97], [1.55, 2.86, 40.98], [3.0, 0.9, 41.03], [4.39, 0.89, 39.01], [0.13, 2.85, 39.01], [1.54, 2.85, 37.02], [2.98, 0.89, 37.02], [4.39, 0.89, 35.02], [0.13, 2.85, 35.02], [1.54, 2.85, 33.03], [2.98, 0.89, 33.03], [4.38, 0.89, 31.02], [0.14, 2.85, 31.0], [1.67, 2.82, 29.09], [3.05, 0.86, 28.97], [4.56, 0.86, 27.01], [0.54, 2.74, 26.92], [1.95, 6.78, 44.5], [3.1, 8.74, 45.15], [4.38, 4.82, 43.09], [0.12, 6.78, 42.97], [1.55, 6.77, 40.98], [3.0, 4.81, 41.03], [4.39, 4.81, 39.01], [0.13, 6.77, 39.01], [1.54, 6.77, 37.02], [2.98, 4.81, 37.02], [4.39, 4.81, 35.02], [0.13, 6.77, 35.02], [1.54, 6.77, 33.03], [2.98, 4.81, 33.03], [4.38, 4.81, 31.02], [0.14, 6.74, 31.02], [1.53, 6.77, 28.99], [3.05, 4.81, 28.96], [4.62, 4.68, 27.06], [5.55, 6.93, 27.15], [1.95, 10.7, 44.5], [3.1, 0.9, 45.15], [4.38, 8.74, 43.09], [0.12, 10.7, 42.97], [1.55, 10.69, 40.98], [3.0, 8.73, 41.03], [4.39, 8.73, 39.01], [0.13, 10.69, 39.01], [1.54, 10.69, 37.02], [2.98, 8.73, 37.02], [4.39, 8.73, 35.02], [0.13, 10.69, 35.02], [1.54, 10.69, 33.03], [2.98, 8.73, 33.03], [4.44, 8.73, 31.07], [0.11, 10.71, 31.07], [1.4, 10.74, 28.99], [2.82, 8.77, 29.25], [4.07, 8.96, 27.26], [0.07, 10.62, 27.0]], "largest_force_eV_per_A": 0.018}, "notes_on_the_results": {"warnings": ["The joined cell has rearranged, moving an atom of S in AgAlS₂ by 1.3 Å, and another search could end elsewhere."]}, "run_times": ["structure search with the learned potential PET-MAD and D3 (124 atoms): 245 s on 16 vCPUs (AMD EPYC).", "r²SCAN+rVV10 potentials and edges of a bulk crystal in our DFT code, 2 runs (2 to 8 atoms): 5 s each on 16 vCPUs (AMD EPYC, Intel Xeon).", "HSE06 band edges of a bulk crystal in our DFT code, 2 runs (2 to 8 atoms): 6 to 9 s each on 16 vCPUs (AMD EPYC).", "r²SCAN+rVV10 relaxation of a slab in our DFT code, 5 runs (60 to 124 atoms): 52 to 314 s each on 16 vCPUs (AMD EPYC).", "r²SCAN+rVV10 single point of a slab in our DFT code, 5 runs (60 to 124 atoms): 32 to 188 s each on 16 vCPUs (AMD EPYC)."]}